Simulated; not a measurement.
{"series": "Ordered monolayers: R = benzyl; bare W(110); 3.54 molecules per nm²", "what_changes": "the head", "about": "These values are gathered from the members' own records, and the series may have further members that aren't given here. A pair of members is compared in the methods that have both. The methods disagree on it if two put it in opposite orders, each by more than any stated margin, and it's otherwise too close to tell if one is within that margin. Signs are counted likewise. A percentage is null where the mean size is within the margin. Agreement between methods doesn't show that they're right.", "quantities": [{"quantity": "the energy of the equation, per molecule, in eV", "methods_and_checks": ["Plane-wave PAW DFT in VASP 6.6.1, at 0 K with no vibrations. rev-vdW-DF2 relaxed the structures, and r²SCAN+rVV10, optB88-vdW and BEEF-vdW are single points on those. These calculations missed our marks against measured monolayers, as their changes of work function are off by 69 to 87%, mostly too negative, and their energies are unchecked. A second, harder search of 55 random layers found a packing over 0.1 eV lower for 3 of them, by up to 0.3 eV (16%). It moved their changes of work function, which depend strongly on the packing, by about 0.14 eV (12%) on average, and by up to 1.6 eV."], "members": [{"member": "R–COOH → RCOO* + ½ H₂", "note": "A ring has leant over, and binds the metal through its own carbons, so its values are unlike an upright layer's, which in BEEF-vdW is often the lower.", "rev-vdW-DF2": -3.24, "r²SCAN+rVV10": -3.52, "optB88-vdW": -3.24, "BEEF-vdW": -2.23}, {"member": "R–PO(OH)₂ → RPO₃H* + ½ H₂", "rev-vdW-DF2": -3.07, "r²SCAN+rVV10": -3.32, "optB88-vdW": -3.29, "BEEF-vdW": -2.41}, {"member": "R–SH → RS* + ½ H₂", "note": "A ring has leant over, and binds the metal through its own carbons, so its values are unlike an upright layer's, which in BEEF-vdW is often the lower.", "rev-vdW-DF2": -3.27, "r²SCAN+rVV10": -3.51, "optB88-vdW": -3.11, "BEEF-vdW": -2.4}], "agreement": {"margin": 0.1, "all methods": {"on_each_member's_sign": {"agree": 3, "disagree": 0}, "on_each_pair's_order": {"agree": 0, "disagree": 3}}, "r²SCAN+rVV10 against rev-vdW-DF2": {"on_each_member's_sign": {"agree": 3, "disagree": 0}, "on_each_pair's_order": {"agree": 2, "disagree": 0, "too_close_to_tell": 1}, "mean_difference": -0.257, "mean_absolute_difference_as_percent_of_the_mean_size": 8.0, "mean_absolute_difference_in_changes_between_members_as_percent_of_their_mean_size": 20.0}, "optB88-vdW against rev-vdW-DF2": {"on_each_member's_sign": {"agree": 3, "disagree": 0}, "on_each_pair's_order": {"agree": 0, "disagree": 1, "too_close_to_tell": 2}, "mean_difference": -0.02, "mean_absolute_difference_as_percent_of_the_mean_size": 4.0, "mean_absolute_difference_in_changes_between_members_as_percent_of_their_mean_size": 190.0}, "BEEF-vdW against rev-vdW-DF2": {"on_each_member's_sign": {"agree": 3, "disagree": 0}, "on_each_pair's_order": {"agree": 0, "disagree": 1, "too_close_to_tell": 2}, "mean_difference": 0.847, "mean_absolute_difference_as_percent_of_the_mean_size": 26.5, "mean_absolute_difference_in_changes_between_members_as_percent_of_their_mean_size": 175.0}}}, {"quantity": "the change of work function, in eV", "methods_and_checks": ["Plane-wave PAW DFT in VASP 6.6.1, at 0 K with no vibrations. rev-vdW-DF2 relaxed the structures, and r²SCAN+rVV10, optB88-vdW and BEEF-vdW are single points on those. These calculations missed our marks against measured monolayers, as their changes of work function are off by 69 to 87%, mostly too negative, and their energies are unchecked. A second, harder search of 55 random layers found a packing over 0.1 eV lower for 3 of them, by up to 0.3 eV (16%). It moved their changes of work function, which depend strongly on the packing, by about 0.14 eV (12%) on average, and by up to 1.6 eV."], "members": [{"member": "R–COOH → RCOO* + ½ H₂", "note": "A ring has leant over, and binds the metal through its own carbons, so its values are unlike an upright layer's, which in BEEF-vdW is often the lower.", "rev-vdW-DF2": -1.73, "r²SCAN+rVV10": -1.9, "optB88-vdW": -1.68, "BEEF-vdW": -1.64}, {"member": "R–PO(OH)₂ → RPO₃H* + ½ H₂", "rev-vdW-DF2": -2.55, "r²SCAN+rVV10": -2.7, "optB88-vdW": -2.53, "BEEF-vdW": -2.45}, {"member": "R–SH → RS* + ½ H₂", "note": "A ring has leant over, and binds the metal through its own carbons, so its values are unlike an upright layer's, which in BEEF-vdW is often the lower.", "rev-vdW-DF2": -1.65, "r²SCAN+rVV10": -1.8, "optB88-vdW": -1.59, "BEEF-vdW": -1.53}], "agreement": {"margin": 0.3, "all methods": {"on_each_member's_sign": {"agree": 3, "disagree": 0}, "on_each_pair's_order": {"agree": 2, "disagree": 0, "too_close_to_tell": 1}}, "r²SCAN+rVV10 against rev-vdW-DF2": {"on_each_member's_sign": {"agree": 3, "disagree": 0}, "on_each_pair's_order": {"agree": 2, "disagree": 0, "too_close_to_tell": 1}, "mean_difference": -0.157, "mean_absolute_difference_as_percent_of_the_mean_size": 7.9, "mean_absolute_difference_in_changes_between_members_as_percent_of_their_mean_size": 2.2}, "optB88-vdW against rev-vdW-DF2": {"on_each_member's_sign": {"agree": 3, "disagree": 0}, "on_each_pair's_order": {"agree": 2, "disagree": 0, "too_close_to_tell": 1}, "mean_difference": 0.0433, "mean_absolute_difference_as_percent_of_the_mean_size": 2.2, "mean_absolute_difference_in_changes_between_members_as_percent_of_their_mean_size": 4.4}, "BEEF-vdW against rev-vdW-DF2": {"on_each_member's_sign": {"agree": 3, "disagree": 0}, "on_each_pair's_order": {"agree": 2, "disagree": 0, "too_close_to_tell": 1}, "mean_difference": 0.103, "mean_absolute_difference_as_percent_of_the_mean_size": 5.2, "mean_absolute_difference_in_changes_between_members_as_percent_of_their_mean_size": 3.3}}}]}